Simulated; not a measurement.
{"series": "Selective deposition: Hf(OtBu)₄ [tetrakis(tert-butoxo)hafnium] on a layer of hexyne [3-hexyne] on each surface", "what_changes": "the surface", "about": "These values are gathered from the members' own records, and the series may have further members that aren't given here. A pair of members is compared in the methods that have both. The methods disagree on it if two put it in opposite orders, each by more than any stated margin, and it's otherwise too close to tell if one is within that margin. Signs are counted likewise. A percentage is null where the mean size is within the margin. Agreement between methods doesn't show that they're right.", "quantities": [{"quantity": "the whole precursor's adsorption energy on the full layer, in eV", "methods_and_checks": ["Plane-wave PAW DFT on slabs in the DFT code. Learned potentials proposed the structures, r²SCAN+rVV10 converged them, and any other method is a single point on those. Energies have no zero-point terms. Each member has the fastest of its searched reactions, by transition-state theory at 250 °C and 10 Pa, so the sort can change along the series. A product can fall back until its by-product leaves, or until a further step uses it up, which is assumed to take a second. An H atom that splits off an arriving molecule on a metal is assumed not to return. The layer is one packing in a small periodic cell, on an ideal slab, and a missing molecule repeats in every cell. A real layer has a range of gaps, and boundaries and dirt, and can spread aside to make room. A co-reactant can also change it, as by hydrolysing a silane's remaining ligands. So these numbers don't say whether a real film grows. No barrier in a layer has been checked against a measurement. Forty cases on layers were searched again, from another seed and with twice the effort. In r²SCAN+rVV10, 76 bound states moved by 0.06 eV on average (5% of the binding), and three were lower by 0.2 to 0.9 eV. 126 reactions' tops moved by 0.15 eV (13% of their mean distance from the gas's level): 12 were lower by 0.2 to 1.3 eV, and 14 higher by 0.2 to 1.0. So the fastest rate at 250 °C moved over a hundredfold on 17 of 75 faces. Both searches share their potentials and their rules for sites, and can miss the same path. These are calculated steps on ideal slabs, and no forecast of whether or where a film grows, even where the methods agree. A rule that we built on such steps called 22 of 50 published cases of selective deposition rightly (44%), where always saying “no selectivity” gets 25."], "members": [{"member": "bare Cu(111)", "r²SCAN+rVV10": -1.05, "rev-vdW-DF2": -0.9, "optB88-vdW": -1.38}, {"member": "bare Ru(0001)", "r²SCAN+rVV10": -1.02, "rev-vdW-DF2": -0.85, "optB88-vdW": -1.3}, {"member": "bare W(110)", "r²SCAN+rVV10": -0.86, "rev-vdW-DF2": -0.72, "optB88-vdW": -1.13}], "agreement": {"margin": 0.1, "all methods": {"on_each_member's_sign": {"agree": 3, "disagree": 0}, "on_each_pair's_order": {"agree": 2, "disagree": 0, "too_close_to_tell": 1}}, "rev-vdW-DF2 against r²SCAN+rVV10": {"on_each_member's_sign": {"agree": 3, "disagree": 0}, "on_each_pair's_order": {"agree": 2, "disagree": 0, "too_close_to_tell": 1}, "mean_difference": 0.153, "mean_absolute_difference_as_percent_of_the_mean_size": 15.7, "mean_absolute_difference_in_changes_between_members_as_percent_of_their_mean_size": 15.8}, "optB88-vdW against r²SCAN+rVV10": {"on_each_member's_sign": {"agree": 3, "disagree": 0}, "on_each_pair's_order": {"agree": 2, "disagree": 0, "too_close_to_tell": 1}, "mean_difference": -0.293, "mean_absolute_difference_as_percent_of_the_mean_size": 30.0, "mean_absolute_difference_in_changes_between_members_as_percent_of_their_mean_size": 31.6}}}, {"quantity": "the energy of the fastest reaction's top on the full layer, from the reactants, in eV", "methods_and_checks": ["Plane-wave PAW DFT on slabs in the DFT code. Learned potentials proposed the structures, r²SCAN+rVV10 converged them, and any other method is a single point on those. Energies have no zero-point terms. Each member has the fastest of its searched reactions, by transition-state theory at 250 °C and 10 Pa, so the sort can change along the series. A product can fall back until its by-product leaves, or until a further step uses it up, which is assumed to take a second. An H atom that splits off an arriving molecule on a metal is assumed not to return. The layer is one packing in a small periodic cell, on an ideal slab, and a missing molecule repeats in every cell. A real layer has a range of gaps, and boundaries and dirt, and can spread aside to make room. A co-reactant can also change it, as by hydrolysing a silane's remaining ligands. So these numbers don't say whether a real film grows. No barrier in a layer has been checked against a measurement. Forty cases on layers were searched again, from another seed and with twice the effort. In r²SCAN+rVV10, 76 bound states moved by 0.06 eV on average (5% of the binding), and three were lower by 0.2 to 0.9 eV. 126 reactions' tops moved by 0.15 eV (13% of their mean distance from the gas's level): 12 were lower by 0.2 to 1.3 eV, and 14 higher by 0.2 to 1.0. So the fastest rate at 250 °C moved over a hundredfold on 17 of 75 faces. Both searches share their potentials and their rules for sites, and can miss the same path. These are calculated steps on ideal slabs, and no forecast of whether or where a film grows, even where the methods agree. A rule that we built on such steps called 22 of 50 published cases of selective deposition rightly (44%), where always saying “no selectivity” gets 25."], "members": [{"member": "bare Cu(111)", "note": "Hf(OtBu)₄ → C₁₆H₃₅HfO₄* + H*, by C–H scission. Somewhere on its path inhibitors have moved across the face, with no barrier calculated for that.", "r²SCAN+rVV10": 1.53, "rev-vdW-DF2": 1.78, "optB88-vdW": 1.3}, {"member": "bare Ru(0001)", "note": "Hf(OtBu)₄ → C₁₆H₃₅HfO₄* + H*, by C–H scission. Somewhere on its path inhibitors have moved across the face, with no barrier calculated for that.", "r²SCAN+rVV10": 1.42, "rev-vdW-DF2": 1.72, "optB88-vdW": 1.28}, {"member": "bare W(110)", "note": "Hf(OtBu)₄ → C₁₆H₃₅HfO₄* + H*, by C–H scission.", "r²SCAN+rVV10": 1.98, "rev-vdW-DF2": 2.21, "optB88-vdW": 1.81}], "agreement": {"margin": 0.1, "all methods": {"on_each_member's_sign": {"agree": 3, "disagree": 0}, "on_each_pair's_order": {"agree": 2, "disagree": 0, "too_close_to_tell": 1}}, "rev-vdW-DF2 against r²SCAN+rVV10": {"on_each_member's_sign": {"agree": 3, "disagree": 0}, "on_each_pair's_order": {"agree": 2, "disagree": 0, "too_close_to_tell": 1}, "mean_difference": 0.26, "mean_absolute_difference_as_percent_of_the_mean_size": 15.8, "mean_absolute_difference_in_changes_between_members_as_percent_of_their_mean_size": 12.5}, "optB88-vdW against r²SCAN+rVV10": {"on_each_member's_sign": {"agree": 3, "disagree": 0}, "on_each_pair's_order": {"agree": 2, "disagree": 0, "too_close_to_tell": 1}, "mean_difference": -0.18, "mean_absolute_difference_as_percent_of_the_mean_size": 11.0, "mean_absolute_difference_in_changes_between_members_as_percent_of_their_mean_size": 16.1}}}, {"quantity": "the whole precursor's adsorption energy on the layer with one molecule missing, in eV", "methods_and_checks": ["Plane-wave PAW DFT on slabs in the DFT code. Learned potentials proposed the structures, r²SCAN+rVV10 converged them, and any other method is a single point on those. Energies have no zero-point terms. Each member has the fastest of its searched reactions, by transition-state theory at 250 °C and 10 Pa, so the sort can change along the series. A product can fall back until its by-product leaves, or until a further step uses it up, which is assumed to take a second. An H atom that splits off an arriving molecule on a metal is assumed not to return. The layer is one packing in a small periodic cell, on an ideal slab, and a missing molecule repeats in every cell. A real layer has a range of gaps, and boundaries and dirt, and can spread aside to make room. A co-reactant can also change it, as by hydrolysing a silane's remaining ligands. So these numbers don't say whether a real film grows. No barrier in a layer has been checked against a measurement. Forty cases on layers were searched again, from another seed and with twice the effort. In r²SCAN+rVV10, 76 bound states moved by 0.06 eV on average (5% of the binding), and three were lower by 0.2 to 0.9 eV. 126 reactions' tops moved by 0.15 eV (13% of their mean distance from the gas's level): 12 were lower by 0.2 to 1.3 eV, and 14 higher by 0.2 to 1.0. So the fastest rate at 250 °C moved over a hundredfold on 17 of 75 faces. Both searches share their potentials and their rules for sites, and can miss the same path. These are calculated steps on ideal slabs, and no forecast of whether or where a film grows, even where the methods agree. A rule that we built on such steps called 22 of 50 published cases of selective deposition rightly (44%), where always saying “no selectivity” gets 25."], "members": [{"member": "bare Cu(111)", "r²SCAN+rVV10": -1.05, "rev-vdW-DF2": -0.87, "optB88-vdW": -1.37}, {"member": "bare Ru(0001)", "r²SCAN+rVV10": -0.89, "rev-vdW-DF2": -0.74, "optB88-vdW": -1.12}, {"member": "bare W(110)", "r²SCAN+rVV10": -1.07, "rev-vdW-DF2": -0.88, "optB88-vdW": -1.37}], "agreement": {"margin": 0.1, "all methods": {"on_each_member's_sign": {"agree": 3, "disagree": 0}, "on_each_pair's_order": {"agree": 2, "disagree": 0, "too_close_to_tell": 1}}, "rev-vdW-DF2 against r²SCAN+rVV10": {"on_each_member's_sign": {"agree": 3, "disagree": 0}, "on_each_pair's_order": {"agree": 2, "disagree": 0, "too_close_to_tell": 1}, "mean_difference": 0.173, "mean_absolute_difference_as_percent_of_the_mean_size": 17.3, "mean_absolute_difference_in_changes_between_members_as_percent_of_their_mean_size": 22.2}, "optB88-vdW against r²SCAN+rVV10": {"on_each_member's_sign": {"agree": 3, "disagree": 0}, "on_each_pair's_order": {"agree": 2, "disagree": 0, "too_close_to_tell": 1}, "mean_difference": -0.283, "mean_absolute_difference_as_percent_of_the_mean_size": 28.2, "mean_absolute_difference_in_changes_between_members_as_percent_of_their_mean_size": 50.0}}}, {"quantity": "the energy of the fastest reaction's top on the layer with one molecule missing, from the reactants, in eV", "methods_and_checks": ["Plane-wave PAW DFT on slabs in the DFT code. Learned potentials proposed the structures, r²SCAN+rVV10 converged them, and any other method is a single point on those. Energies have no zero-point terms. Each member has the fastest of its searched reactions, by transition-state theory at 250 °C and 10 Pa, so the sort can change along the series. A product can fall back until its by-product leaves, or until a further step uses it up, which is assumed to take a second. An H atom that splits off an arriving molecule on a metal is assumed not to return. The layer is one packing in a small periodic cell, on an ideal slab, and a missing molecule repeats in every cell. A real layer has a range of gaps, and boundaries and dirt, and can spread aside to make room. A co-reactant can also change it, as by hydrolysing a silane's remaining ligands. So these numbers don't say whether a real film grows. No barrier in a layer has been checked against a measurement. Forty cases on layers were searched again, from another seed and with twice the effort. In r²SCAN+rVV10, 76 bound states moved by 0.06 eV on average (5% of the binding), and three were lower by 0.2 to 0.9 eV. 126 reactions' tops moved by 0.15 eV (13% of their mean distance from the gas's level): 12 were lower by 0.2 to 1.3 eV, and 14 higher by 0.2 to 1.0. So the fastest rate at 250 °C moved over a hundredfold on 17 of 75 faces. Both searches share their potentials and their rules for sites, and can miss the same path. These are calculated steps on ideal slabs, and no forecast of whether or where a film grows, even where the methods agree. A rule that we built on such steps called 22 of 50 published cases of selective deposition rightly (44%), where always saying “no selectivity” gets 25."], "members": [{"member": "bare Cu(111)", "note": "Hf(OtBu)₄ → C₁₆H₃₅HfO₄* + H*, by C–H scission. Somewhere on its path inhibitors have moved across the face, with no barrier calculated for that.", "r²SCAN+rVV10": 0.76, "rev-vdW-DF2": 1.06, "optB88-vdW": 0.67}, {"member": "bare Ru(0001)", "note": "Hf(OtBu)₄ → C₁₆H₃₅HfO₄* + H*, by C–H scission.", "r²SCAN+rVV10": 0.61, "rev-vdW-DF2": 0.93, "optB88-vdW": 0.59}, {"member": "bare W(110)", "note": "Hf(OtBu)₄ → C₁₆H₃₅HfO₄* + H*, by C–H scission.", "r²SCAN+rVV10": 0.01, "rev-vdW-DF2": 0.32, "optB88-vdW": -0.02}], "agreement": {"margin": 0.1, "all methods": {"on_each_member's_sign": {"agree": 2, "disagree": 0, "too_close_to_tell": 1}, "on_each_pair's_order": {"agree": 2, "disagree": 0, "too_close_to_tell": 1}}, "rev-vdW-DF2 against r²SCAN+rVV10": {"on_each_member's_sign": {"agree": 2, "disagree": 0, "too_close_to_tell": 1}, "on_each_pair's_order": {"agree": 3, "disagree": 0}, "mean_difference": 0.31, "mean_absolute_difference_as_percent_of_the_mean_size": 67.4, "mean_absolute_difference_in_changes_between_members_as_percent_of_their_mean_size": 2.7}, "optB88-vdW against r²SCAN+rVV10": {"on_each_member's_sign": {"agree": 2, "disagree": 0, "too_close_to_tell": 1}, "on_each_pair's_order": {"agree": 2, "disagree": 0, "too_close_to_tell": 1}, "mean_difference": -0.0467, "mean_absolute_difference_as_percent_of_the_mean_size": 10.1, "mean_absolute_difference_in_changes_between_members_as_percent_of_their_mean_size": 9.3}}}]}